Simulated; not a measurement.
{"model": "It's a periodic stack at 0 K, which starts as one domain with abrupt, coherent interfaces, though the search may move their outermost anions. One slab of the electrode joins the film's top to the next image's bottom, which shorts the capacitor. The cell's area is 79.2 Å², each plane has 6 of the film's cations, and the electrodes are strained onto it. The alloy is one ordered arrangement, with the same composition in every layer, so its gap can differ from a random alloy's. Unless a change is named, the film starts stoichiometric, with each face ending in half of a plane of O, one for each outermost cation. Polarisation is counted from the cubic fluorite's, with every O kept between its two planes of cations.", "method": "Plane-wave PAW DFT in VASP 6.6.1 at 520 eV, with 2 irreducible k-points, Gaussian smearing of 0.15 eV and no spin. For each face the learned potential PET-MAD proposed structures, from a basin-hopping search of the registry and the outermost atoms' places, at one orientation of the electrode. Where it found several low ones, they were ranked by three DFT steps each, in a film of 6 cation planes whose middle was held as in the bulk. The whole stack's atoms and its third cell vector were then relaxed in r²SCAN+rVV10, with PET-MAD proposing the steps. Every other method is a single point on that structure. In that relaxed stack PET-MAD tried 24 places for the atom. After three DFT steps its best starts had 0.07 eV and 0.00 eV over the one that was relaxed in r²SCAN+rVV10, as a neutral cell. The defect repeats every 79 Å² (1.3×10¹⁴ cm⁻²), with its nearest image 5.2 Å away. A defect can trade electrons with the electrodes, and a charged one is then a sheet of charge, which can cost more than a dilute one would. The O comes from O₂ at 0 K, with no zero-point energy or correction of the molecule's binding. Where atoms took each other's sites, the defect is given where it ended. The bands' shifts are those of the electrostatic potential at the cations. A barrier is the distance from the Fermi level to the film's band edge, extrapolated to its outermost cations along the straight line of the electrostatic potential at its middle's atoms, whose slope is the field. In a polar (001) fluorite that line is fitted with a tail from each face, which falls to 31% a plane, so its field is the one that the middle would have without the faces' distortions. r²SCAN+rVV10's edges are those of a crystal that repeats the film's middle, on a Γ-centred mesh and without spin–orbit coupling. A layer's offset is null where it lacks a fifth or more of the bulk's anions.", "known_errors": "These energies have no measured values to be checked against. Faces of nearly the same energy can have very different barriers, and the search can miss a lower one. Between HfO₂, Hf₀.₅Zr₀.₅O₂ and ZrO₂ on one electrode, beyond the usual shift between those films, 30% of the barriers differed by over 0.25 eV (14% of their mean), and the worst by 2.5 eV, which can reverse the change on switching. So such a difference may come from the face that was found, and not from the film or electrode.", "numerical_checks": "The relaxation took 5 DFT points, and left a largest force of 0.022 eV/Å. A single point with spin ended with no moment over 0.05 µB.", "doubts": ["Some of these results are doubtful; see the notes after them."], "the_film's_bulk": {"lattice": "stress-free", "atoms_in_its_cell": 12, "that_cell's_r²SCAN+rVV10_edges_A": [5.245, 5.035, 5.057], "angles_deg": [90.0, 90.0, 90.0], "gaps_eV": {"r²SCAN+rVV10": 4.59, "PBEsol": 4.03, "LDA": 3.97, "RPBE": 4.14, "TASK": 5.33, "HSE06": 5.75}, "the_polar_phase's_r²SCAN+rVV10_polarisation_across_the_film_uC_per_cm2": 54.7, "its_PBEsol_optical_permittivity": 5.22}, "the_electrodes": {"crystal": "bcc Mo", "face": "Mo(110)", "r²SCAN+rVV10_bulk_a_b_c_A": [3.14, 3.14, 3.14], "principal_strains_to_fit_the_film_percent": [2.6, 0.7], "atomic_planes": 5, "atoms_in_its_first_plane": {"Mo": 11}}, "without_the_defect": {"outcome": "It stays polar, with 98% of the bulk's polarisation across its middle.", "r²SCAN+rVV10_barriers_at_the_bottom_and_top_eV": {"for_electrons": [1.57, 1.49], "for_holes": [3.03, 3.11]}, "r²SCAN+rVV10_upward_field_MV_per_cm": -0.4}, "r²SCAN+rVV10_surroundings": {"the_moved_or_added_atom": {"height_above_the_bottom_cation_plane_A": 15.05, "its_nearest_atoms_A": "Hf 2.08; Zr 2.22; Hf 2.27; O 2.42; O 2.42; Hf 2.48; O 2.51; O 2.55", "Bader_charge_e": -1.31}, "electrons_that_the_electrode's_own_atoms_gain_at_the_bottom_and_top_by_Bader": [-0.06, -0.47], "cation_planes_from_the_bottom": {"height_A": [0.0, 2.5, 5.04, 7.56, 10.09, 12.61, 15.11, 17.58], "cations'_offset_above_their_layer's_anions_A": [null, 0.28, 0.3, 0.3, 0.31, 0.31, 0.21, null], "that_offset_in_the_bulk_A": [0.29, 0.29, 0.29, 0.29, 0.29, 0.29, 0.29, 0.29], "states_at_the_Fermi_level_per_eV_and_cation": [0.093, 0.0049, 0.00027, 2.3e-05, 5e-05, 0.00067, 0.0076, 0.15], "cations'_mean_Bader_charge_e": [2.45, 2.67, 2.67, 2.67, 2.67, 2.67, 2.65, 2.35], "that_offset_without_the_defect_A": [null, 0.27, 0.28, 0.28, 0.29, 0.29, 0.28, null], "the_defect's_shift_of_the_bands_against_the_Fermi_level_eV": [0.05, 0.12, 0.18, 0.24, 0.29, 0.3, 0.27, 0.04]}}, "r²SCAN+rVV10_structure": {"formula": "O97Hf24Zr24Mo55", "cell_A": [[5.245, 0.0, 0.0], [0.005, 15.105, 0.0], [1.506, 2.452, 31.713]], "only_these_atoms_are_printed": "those within 4.5 Å of the defect", "atoms_x_y_z_A": "O 0.69 11.67 10.79; O 1.40 14.03 11.32; O 4.06 13.62 11.34; Zr 2.82 9.95 12.58; Hf 0.20 12.65 12.66; O 2.07 11.76 13.15; O 4.57 10.87 13.20; O 1.28 14.18 13.77; O 3.90 13.72 13.81; O 1.32 9.07 13.96; O 3.95 8.64 13.98; Zr 2.44 12.85 14.96; O 0.39 12.02 15.05; Hf 5.07 15.07 15.06; Hf 5.17 9.99 15.13; O 1.36 14.15 16.23; O 4.03 13.66 16.45; O 3.87 8.57 16.50; O 1.35 9.01 16.54; O 2.21 11.64 16.60; O 4.62 10.83 17.01; Hf 0.41 12.55 17.25; Zr 2.84 10.06 17.69; O 1.39 13.91 18.71; O 1.37 11.38 18.93"}, "notes_on_the_results": {"doubts": ["Atoms near the defect ended up to 1.4 Å from their sites, so the energy includes their moving, and it may be spread over several sites."]}, "run_times": ["r²SCAN+rVV10 relaxation of the film's bulk crystal in VASP (12 atoms): 974 s on 32 vCPUs (AMD EPYC).", "r²SCAN+rVV10, PBEsol, LDA, RPBE, TASK band edges of the film's bulk crystal in VASP (12 atoms): 110 s on 32 vCPUs (AMD EPYC).", "HSE06 band edges of the film's bulk crystal in VASP (12 atoms): 2,856 s on 32 vCPUs (AMD EPYC).", "r²SCAN+rVV10 Berry phases and PBEsol optical permittivity of the film's bulk crystal in VASP (12 atoms): 1,084 s on 32 vCPUs (AMD EPYC).", "r²SCAN+rVV10 relaxation of an electrode's bulk crystal in VASP (2 atoms): 164 s on 16 vCPUs (AMD EPYC).", "r²SCAN+rVV10 relaxation and single points of a molecule in VASP (2 atoms): 313 s on 16 vCPUs (AMD EPYC).", "search for an interface's structure with the learned potential PET-MAD, 2 runs (127 atoms): 973 to 1,125 s each on 32 vCPUs (AMD EPYC).", "first relaxation of a capacitor with the learned potential PET-MAD, 8 runs (163 to 199 atoms): 22 to 30 s each on 8 vCPUs (AMD EPYC).", "r²SCAN+rVV10 relaxation of a capacitor in VASP, with steps from PET-MAD, 11 runs (163 to 200 atoms): 1,521 to 5,478 s each on 32 vCPUs (AMD EPYC, Intel Xeon).", "search for a defect's site with the learned potential PET-MAD (199 atoms): 198 s on 32 vCPUs (AMD EPYC).", "r²SCAN+rVV10 single point of a capacitor in VASP, with Bader charges by critic2, 2 runs (199 to 200 atoms): 2,092 to 2,392 s each on 32 vCPUs (AMD EPYC, Intel Xeon).", "PBEsol, LDA, RPBE single points of a capacitor in VASP, 2 runs (199 to 200 atoms): 1,860 to 2,089 s each on 32 vCPUs (AMD EPYC).", "PBEsol single point of a capacitor in VASP, 2 runs (199 to 200 atoms): 1,332 to 1,494 s each on 32 vCPUs (AMD EPYC, Intel Xeon).", "r²SCAN+rVV10 single point of a capacitor with spin in VASP, 2 runs (199 to 200 atoms): 4,545 to 5,968 s each on 32 vCPUs (AMD EPYC).", "TASK single point of a capacitor in VASP (199 atoms): 3,344 s on 32 vCPUs (AMD EPYC).", "r²SCAN+rVV10 band edges and Berry phase of a crystal that repeats the film's middle in VASP (12 atoms): 83 s on 32 vCPUs (AMD EPYC)."]}